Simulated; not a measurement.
{"material": "Fm-3m Co₂FeSi(110) on Cc Ga₂Se₃(010)", "family": "metals on semiconductors and insulators", "design": {"substrate": "Ga2Se3", "film": "Co2FeSi", "fit": 1}, "method": "One abrupt interface between two stoichiometric slabs in vacuum, at 0 K, with the film strained to the substrate. Indices are on the axes of each space group's standard setting. Each crystal was relaxed beforehand in r²SCAN+rVV10 in VASP. The learned potential PET-MAD ranked its faces and endings, and with D3 chose the arrangement, and but for magnetic metals and some other magnets set the film's thinning and inner displacements and each slab's far face, which DFT holds as they are. r²SCAN+rVV10 in our DFT code (PAW, 480 eV, dipole correction) relaxed up to 6 Å on each side of the interface, and the same atoms of each slab alone, for up to three pairs of endings. The values are those of the pair with the highest work of separation less the cost of its two cuts, which is the potential's less what the bare slabs gain in DFT. Band edges are those of the unstrained bulk crystals in HSE06, plus any spin–orbit shift from r²SCAN in VASP, lined up by the atoms' potentials in each slab's middle, and followed to the interface along any field there.", "check_against_measurements": {"summary": "The barriers were compared with published measurements on 249 pairs, whatever face was measured and with a pair's two barriers related by its measured gap, and were 0.45 eV off for electrons and 0.53 for holes (root mean square), with the largest misses on wide gaps. Their differences between two substrates under one metal beat predicting none, though for electrons only narrowly without the gaps of over 5 eV, but those between two metals on one substrate didn't: they were 0.44 eV off against 0.38, though 70% of those measured at 0.2 eV or more had the right sign. The works were compared with those of 62 pairs, mostly from liquid drops on ceramics or glass and then raised by 28% (the median by which the solid metals' calculated surface energies exceed their liquids' measured surface tensions), and were 0.76 J/m² too high on average, most of all on nitrides, SiC and diamond, and their differences were worse than predicting none (1.04 against 0.54 J/m²). The dipole is unchecked. Where two metals' barriers were calculated to differ by 0.65 eV or more, the measured difference was typically a third of that, so a ranking of metals is the calculation's, and may not hold in real contacts. The 25 electron barriers that were calculated at 0.6 eV or less, with 1.5 eV or more for holes, were 0.5 eV too low on average. About a fifth of the library was added after this comparison: most of its magnets, ordered alloys and semimetals, every crystal of over 24 atoms, and those with Pr, Nd or a noble gas. Eleven electron barriers with those metals, seven of them Cr's, were then 0.77 eV off, or 0.43 without Cr on BN, which was 2.2 eV too low. Three more were stopped unfinished.", "properties": {"electron barrier": {"bar": "missed, with an error in a change of substrate of 0.63 eV, against a bar of 0.40 and 1.31 for predicting no change", "least_change_taken_as_resolved": "0.65 eV"}, "hole barrier": {"bar": "missed, with an error in a change of substrate of 0.80 eV, against a bar of 0.40 and 1.71 for predicting no change", "least_change_taken_as_resolved": "0.8 eV"}}, "failed": {"a barrier's change between two metals on one substrate": "an error of 0.44 eV, against a bar of 0.40 and 0.38 for predicting no change", "work of separation": "an error in a change of 1.04 J/m², against a bar of 0.45 and 0.54 for predicting no change"}}, "known_limit": "Against measurements of liquid metals on crystals with a gap, this method's works of separation did worse than predicting no change. They are those of ideal, clean faces, and can be many times the measured ones, above all on diamond, SiC and nitrides. Our DFT code often warns that a k-mesh, which is shifted off Γ, lacks the crystal's symmetry. For 107 bulk crystals with that warning, the HSE06 gaps were within 0.1 eV of VASP's. Its effect on the slabs is untested.", "warnings": ["r²SCAN often makes a magnetic metal's moments too large, as it may Co₂FeSi's.", "Nothing tests how far the two crystals would react in time, or whether this interface could be grown. Other faces, endings or oxygen contents can give very different values."], "substrate": {"formula": "Ga2Se3", "space_group": "Cc", "lattice_lengths_A": [6.68, 11.665, 6.658], "face": "(010)", "cells_in_the_ending": 1, "outer_planes_before_relaxing": "GaSe₂, Ga₂Se₂ at 2.0 Å", "on_the_relaxed_bare_face": "each element's outermost atom lies at a depth of 0.0 Å for Se and 0.6 Å for Ga", "hse06_gap_eV": 2.06, "r2scan_rvv10_gap_without_spin_orbit_coupling_eV": 1.6, "spin_orbit_coupling_included": true, "bare_ionisation_energy_eV": 5.81, "bare_electron_affinity_eV": 3.75}, "film": {"formula": "Co2FeSi", "space_group": "Fm-3m", "lattice_lengths_A": [5.587, 5.587, 5.587], "face": "(110)", "cells_in_the_ending": 1, "outer_planes_before_relaxing": "Co₂FeSi, Co₂FeSi at 2.0 Å", "on_the_relaxed_bare_face": "each element's outermost atom lies at a depth of 0.0 Å for Si, 0.0 Å for Fe and 0.2 Å for Co", "note": "The lattice lengths are the unstrained crystal's, and the bare levels the strained film's.", "bare_work_function_eV": 5.02}, "fit": "2 cells of Co₂FeSi(110) on 1 of Ga₂Se₃(010), with [1-12] along [001], in 42.1 Å² and 88 atoms; the film is strained by −1.6% and −3.0% in the plane and +2.5% along its normal", "values": {"electron_barrier_eV": 0.52, "hole_barrier_eV": 1.54, "work_of_separation_J_per_m2": 1.46, "shortest_distance_across_A": 2.42, "interface_dipole_eV": 0.75}, "standard_errors": {}, "definitions": {"electron_barrier_eV": "The substrate's conduction edge less the Fermi level.", "hole_barrier_eV": "The Fermi level less the substrate's valence edge.", "work_of_separation_J_per_m2": "The energy to part the interface into two relaxed slabs, with the film still strained.", "shortest_distance_across_A": "The shortest distance between an atom of the substrate and one of the film.", "interface_dipole_eV": "How far joining raises the film's levels against the substrate's, from where a common vacuum level puts them."}, "search": ["the learned potential PET-MAD, with D3's dispersion, relaxed 32 placings, and has a work of separation of 1.32 J/m² for this one", "Ga₂Se₃ ends, before relaxing and in one cell of its face, in GaSe₂, Ga₂Se₂ at 2.0 Å", "Co₂FeSi ends, before relaxing and in one cell of its face, in Co₂FeSi, Co₂FeSi at 2.0 Å", "the potential has no spin, and was given Ni in place of Co and Cr in place of Fe", "in the search, magnetic Co₂FeSi kept its bulk's structure throughout"], "other_endings": [], "bonding": "shortest distance across 2.42 Å (Co–Ga, the film's atom first); contacts within 1.17 times their covalent radii and 0.7 Å of both atoms' shortest: Co–Ga 2.4 per nm² at 2.42 Å, Co–Se 7.1 per nm² at 2.43–2.61 Å, Fe–Ga 2.4 per nm² at 2.52 Å, Fe–Se 4.7 per nm² at 2.52–2.53 Å", "magnetism": ["bulk Co₂FeSi is ferromagnetic, with 1.5 µB on Co and 3.1 µB on Fe and 6.0 µB for each formula unit, which came lowest from 10 collinear starts in VASP's r²SCAN before it was relaxed, by 186 meV for each magnetic atom; longer and non-collinear orders weren't tried, and the real crystal's may differ", "in our DFT code's spheres, which differ from VASP's, its magnetic atoms nearest the interface have 1.3 to 1.4 µB on Co and 3.0 to 3.1 µB on Fe, against 1.4 µB on Co and 3.1 µB on Fe at the bare face; inside the slab they have 1.5 µB on Co and 3.0 µB on Fe", "with spins started as in the bulk, the joined cell has 68.5 µB, and its parts 67.9"], "moments_of_the_structures_atoms_bohr_magnetons": [0.0, 0.0, 0.0, 0.0, 0.0, 0.0, 0.0, 0.0, 0.0, 0.0, 0.0, 0.0, 0.0, 0.0, 0.0, 0.0, 0.0, 0.0, 0.0, 0.0, 0.0, 0.0, 0.0, 0.0, 0.0, 0.0, 0.0, 0.0, 0.0, 0.0, 0.0, 0.01, 0.0, 0.02, 0.01, 0.0, 0.01, -0.01, 0.02, 0.07, 1.53, 1.52, 3.05, -0.06, 1.46, 1.45, 2.99, -0.02, 1.46, 1.46, 3.03, -0.01, 1.46, 1.48, 3.02, -0.01, 1.44, 1.42, 2.98, -0.01, 1.38, 1.36, 2.95, -0.03, 1.52, 1.52, 3.05, -0.06, 1.45, 1.45, 2.99, -0.02, 1.46, 1.46, 3.04, -0.01, 1.48, 1.47, 3.03, -0.01, 1.46, 1.42, 2.97, -0.01, 1.27, 1.32, 3.08, -0.03], "structure": {"cell_A": [[6.658, 0.0, 0.0], [-2.142, 6.327, 0.0], [0.0, 0.0, 48.0]], "symbols": "Se Se Ga Se Ga Ga Se Ga Se Se Se Se Ga Se Ga Ga Se Ga Se Se Se Se Ga Se Ga Ga Se Ga Se Se Se Se Ga Se Ga Ga Se Ga Se Se Co Co Fe Si Co Co Fe Si Co Co Fe Si Co Co Fe Si Co Co Fe Si Co Co Fe Si Co Co Fe Si Co Co Fe Si Co Co Fe Si Co Co Fe Si Co Co Fe Si Co Co Fe Si", "substrate_atoms": 40, "positions_from_the_learned_potential_A": [[2.2, 5.34, 7.11], [0.12, 2.29, 7.26], [6.29, 0.07, 7.72], [3.29, 2.24, 9.09], [5.6, 2.98, 9.2], [1.28, 6.08, 9.18], [-1.08, 5.41, 9.38], [2.27, 3.16, 11.12], [2.35, 5.49, 11.19], [0.04, 2.11, 11.21], [3.37, 2.11, 13.06], [-0.95, 5.5, 13.08], [5.58, 3.17, 13.12], [2.21, 5.43, 14.94], [4.55, 6.13, 15.01], [2.3, 2.97, 15.08], [-0.05, 2.26, 15.16], [3.32, 0.0, 16.98], [3.45, 2.33, 17.02], [-1.03, 5.27, 17.04], [2.29, 5.27, 18.89], [0.12, 2.33, 18.91], [6.65, 0.0, 18.95], [3.28, 2.26, 20.77], [5.62, 2.97, 20.84], [1.22, 6.13, 20.92], [-1.12, 5.43, 20.99], [2.25, 3.17, 22.81], [2.38, 5.5, 22.85], [0.04, 2.11, 22.87], [3.35, 2.13, 24.76], [-0.9, 5.47, 24.78], [5.59, 3.14, 24.79], [2.25, 5.54, 26.53], [-2.02, 6.1, 26.74], [2.23, 3.13, 26.67], [-0.03, 2.24, 26.87], [1.41, 6.13, 28.69], [3.4, 2.28, 28.6], [-1.01, 5.04, 28.77], [3.31, 3.82, 40.89], [1.12, 5.4, 40.89], [1.09, 3.03, 40.89], [-1.11, 4.61, 40.89], [-0.01, 3.82, 38.86], [2.19, 2.23, 38.86], [0.02, 6.19, 38.86], [2.22, 4.61, 38.86], [3.31, 3.82, 36.84], [1.12, 5.4, 36.84], [1.09, 3.03, 36.84], [-1.11, 4.61, 36.84], [-0.01, 3.82, 34.81], [2.19, 2.23, 34.81], [0.02, 6.19, 34.81], [2.22, 4.61, 34.81], [3.31, 3.82, 32.79], [1.12, 5.4, 32.79], [1.09, 3.03, 32.79], [-1.11, 4.61, 32.79], [-0.01, 3.82, 30.76], [2.19, 2.23, 30.76], [0.02, 6.19, 30.76], [2.22, 4.61, 30.76], [1.06, 0.65, 40.89], [5.51, 2.23, 40.89], [3.34, 6.19, 40.89], [3.29, 1.44, 40.89], [4.39, 0.65, 38.86], [4.44, 5.4, 38.86], [4.41, 3.03, 38.86], [-0.04, 1.44, 38.86], [1.06, 0.65, 36.84], [5.51, 2.23, 36.84], [3.34, 6.19, 36.84], [3.29, 1.44, 36.84], [4.39, 0.65, 34.81], [4.44, 5.4, 34.81], [4.41, 3.03, 34.81], [-0.04, 1.44, 34.81], [1.06, 0.65, 32.79], [5.51, 2.23, 32.79], [3.34, 6.19, 32.79], [3.29, 1.44, 32.79], [4.39, 0.65, 30.76], [4.44, 5.4, 30.76], [4.41, 3.03, 30.76], [-0.04, 1.44, 30.76]], "relaxed_positions_A": [[2.2, 5.34, 7.11], [0.12, 2.29, 7.26], [6.29, 0.07, 7.72], [3.29, 2.24, 9.09], [5.6, 2.98, 9.2], [1.28, 6.08, 9.18], [-1.08, 5.41, 9.38], [2.27, 3.16, 11.12], [2.35, 5.49, 11.19], [0.04, 2.11, 11.21], [3.37, 2.11, 13.06], [-0.95, 5.5, 13.08], [5.58, 3.17, 13.12], [2.21, 5.43, 14.94], [4.55, 6.13, 15.01], [2.3, 2.97, 15.08], [-0.05, 2.26, 15.16], [3.32, 0.0, 16.98], [3.45, 2.33, 17.02], [-1.03, 5.27, 17.04], [2.29, 5.27, 18.89], [0.12, 2.33, 18.91], [6.65, 0.0, 18.95], [3.28, 2.26, 20.77], [5.62, 2.97, 20.84], [1.22, 6.13, 20.92], [-1.12, 5.43, 20.99], [2.25, 3.17, 22.81], [2.38, 5.5, 22.85], [0.04, 2.11, 22.87], [3.32, 2.12, 24.74], [-0.9, 5.44, 24.78], [5.57, 3.12, 24.81], [2.25, 5.56, 26.56], [-1.99, 6.05, 26.78], [2.18, 3.15, 26.65], [-0.06, 2.22, 26.85], [1.53, 6.23, 28.77], [3.3, 2.31, 28.57], [-0.95, 5.07, 28.84], [3.36, 3.87, 40.9], [1.16, 5.45, 40.9], [1.13, 3.08, 40.9], [-1.07, 4.66, 40.9], [0.03, 3.87, 38.87], [2.23, 2.29, 38.87], [0.06, 6.24, 38.87], [2.26, 4.66, 38.87], [3.36, 3.87, 36.85], [1.16, 5.45, 36.85], [1.13, 3.08, 36.85], [-1.07, 4.66, 36.85], [0.04, 3.87, 34.85], [2.23, 2.29, 34.85], [0.06, 6.25, 34.85], [2.27, 4.66, 34.84], [3.39, 3.86, 32.84], [1.15, 5.46, 32.88], [1.14, 3.08, 32.83], [-1.06, 4.67, 32.84], [0.06, 3.89, 30.94], [2.23, 2.31, 30.83], [0.05, 6.28, 30.81], [2.28, 4.68, 30.92], [1.1, 0.71, 40.9], [5.56, 2.29, 40.9], [3.39, 6.24, 40.9], [3.33, 1.5, 40.9], [4.43, 0.71, 38.87], [4.49, 5.45, 38.87], [4.46, 3.08, 38.87], [0.0, 1.5, 38.87], [1.1, 0.71, 36.85], [5.56, 2.29, 36.85], [3.39, 6.24, 36.85], [3.33, 1.5, 36.85], [4.43, 0.71, 34.85], [4.49, 5.45, 34.86], [4.46, 3.08, 34.84], [-0.0, 1.5, 34.84], [1.11, 0.71, 32.86], [5.54, 2.31, 32.84], [3.4, 6.24, 32.85], [3.33, 1.5, 32.8], [4.47, 0.69, 30.92], [4.51, 5.46, 30.91], [4.49, 3.08, 30.67], [-0.0, 1.53, 30.87]], "largest_force_eV_per_A": 0.046}, "run_times": ["structure search with the learned potential PET-MAD and D3 (88 atoms): 180 s on 16 vCPUs (AMD EPYC).", "r²SCAN+rVV10 potentials and edges of a bulk crystal in our DFT code (10 atoms): 39 s on 16 vCPUs (AMD EPYC).", "HSE06 band edges of a bulk crystal in our DFT code (10 atoms): 19 s on 16 vCPUs (AMD EPYC).", "r²SCAN+rVV10 relaxation of a slab in our DFT code, 3 runs (40 to 88 atoms): 37 to 3,253 s each on 16 vCPUs (AMD EPYC, Intel Xeon).", "r²SCAN+rVV10 single point of a slab in our DFT code (88 atoms): 506 s on 60 vCPUs (Intel Xeon).", "r²SCAN+rVV10 single point of a slab in our DFT code, 2 runs (40 to 48 atoms): 83 to 296 s each on 16 vCPUs (AMD EPYC, Intel Xeon)."]}